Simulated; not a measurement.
{"property": "how strain changes a point defect's energies", "host": "monoclinic HfO2", "formula": "HfO2", "defect": "F on a site of O paired with Ti on a site of Hf", "symbol": "F_O–Ti_Hf", "method": "Plane-wave PAW DFT, in a supercell of 144 sites with one k-point away from Γ, Gaussian smearing of 0.01 eV and no symmetry, at 0 K and without vibrations, dispersion or spin–orbit coupling. Each charge starts from its own lowest site, structure and spin, which a search of many sites, rebonded shapes and random moves had found in r²SCAN and HSE06, without strain and with an older build. HSE06 relaxed the atoms to 0.005 eV/Å without strain, and to 0.01 at each strain of the series. DD-r²SCAN and r²SCAN each moved the atoms again, without strain. Each method has its own lattice and elastic constants, and its cutoff's middle is 510 eV in HSE06, 570 eV in DD-r²SCAN and 570 eV in r²SCAN. DD-r²SCAN is a dielectric-dependent global hybrid on r²SCAN, whose 22.0% of exact exchange is the inverse of r²SCAN's optical permittivity. Each relaxed cell was searched for lower electronic states, with an open shell's net spin held. A strained one starts from the unstrained structure and magnetic order, so another form may come lower under strain. Dipoles come from the stress less the perfect supercell's, averaged over the defect's own symmetry. Charged formation energies have Kumagai and Oba's correction, with r²SCAN's static permittivity and its slope in the strain. Their dipoles take the band edge's own slope, in place of the program's estimated offset.", "known_error": "Against measurements, and as a share of their mean size, HSE06 missed the volumes of 12 dopants in Si, Ge, GaAs and diamond by 20% on average, the pressure shifts of 16 levels in Si, Ge, GaAs and InP by 19%, and the traceless dipoles of 6 defects in Si and diamond by 26%, with every clear sign right. Most of those levels' shifts are largely the band's own. No other host was checked, and so no oxide or nitride.", "definitions": "Strain and stress are positive in tension. The conventional cell's a lies along x and its b in the plane of x and y, and tensors are listed as xx, yy, zz, yz, xz and xy. The elastic dipole is minus the formation energy's slope in the strain, with the atoms' chemical potentials fixed. The relaxation volume is that energy's slope in the pressure, where 1 Å³ is 6.24 meV/GPa. It's the crystal's change of volume at a fixed number of sites. An atom's listed neighbours are only its nearest, and may leave out bonds that are over about a tenth longer. A charged defect's values depend on where its electrons go, and have the Fermi level tied to the valence band's top unless they name the conduction band. Where a strain splits either edge, dipoles and slopes take its mean, while the series takes the highest valence state and the lowest conduction one. Under biaxial strain the crystal is a film on the named plane with a free face, and under uniaxial stress a bar along the named direction with free sides, both by linear elasticity. The values hold only for the printed form and its copies under the host's symmetry. Any form on an unlike site or along an unlike bond wasn't strained, though it can lie close in energy and have slopes of the other sign.", "notes": ["All the methods share a supercell and k-point that needn't have the host's symmetry. Where an unpaired electron has nearly equal orbitals to choose from, that can pick one or turn the dipole."], "host_crystal": {"space_group": "P2_1/c", "a_b_c_Å": {"HSE06": [5.127, 5.174, 5.302], "DD-r²SCAN": [5.102, 5.164, 5.274], "r²SCAN": [5.113, 5.182, 5.295]}, "β_in_HSE06_degrees": 99.6, "volume_per_atom_Å3": {"HSE06": 11.56, "DD-r²SCAN": 11.42, "r²SCAN": 11.53}, "bulk_modulus_GPa": {"HSE06": 209, "DD-r²SCAN": 202, "r²SCAN": 195}, "elastic_constants_in_HSE06_GPa": {"C11": 358, "C12": 180, "C13": 107, "C15": 45, "C22": 421, "C23": 174, "C25": -9, "C33": 305, "C35": 2, "C44": 97, "C46": -11, "C55": 101, "C66": 141}, "band_gap_eV": {"HSE06": 5.72, "DD-r²SCAN": 6.59, "r²SCAN": 4.59}, "gap_under_pressure_meV_per_GPa": {"HSE06": 0.4, "DD-r²SCAN": 7.8, "r²SCAN": 5.4}, "dipole_to_add_per_unit_charge_for_the_conduction_band_in_HSE06_eV": [0.9, 1.7, -2.1, 0.0, -2.7, 0.0]}, "states": [{"charge": 1, "net_spin_μB": 0, "structure_in_HSE06": {"point_group_within_0.1_Å": "1", "in_words": "One Ti has 5 O at 1.86 to 2.11 Å, 1 F at 2.15 Å and 1 O at 2.28 Å, and lies 0.18 Å from a site of Hf, which in the perfect crystal has 7 neighbours at a mean 2.15 Å. One F has 1 Ti at 2.15 Å, 2 Hf at 2.19 to 2.27 Å and 2 O at 2.47 to 2.51 Å, and lies on a site of O, which in the perfect crystal has 3 neighbours at a mean 2.08 Å.", "nearest_atoms_Å": ["Ti 0.88 0.61 0.13", "F -0.86 -0.62 -0.15", "O -0.36 1.83 0.79", "O 2.29 1.55 -0.80", "O 1.39 -0.88 1.43", "O 0.04 1.10 -1.67", "O 1.91 1.54 1.71", "Hf -2.20 -2.20 0.58", "Hf -1.70 0.09 -2.13", "O 1.84 -1.05 -1.11", "O -3.14 -1.08 -1.08"]}, "Bader_charges_and_volumes_in_HSE06": "Ti +2.43 e and 7.1 Å³; F -0.81 e and 11.5 Å³; the perfect host's Hf +2.77 e and 9.8 Å³; the perfect host's O -1.39 e and 12.5 Å³", "elastic_dipole_eV": {"HSE06": [-8.4, -7.1, -4.4, 0.5, 0.5, 3.8], "DD-r²SCAN": [-9.2, -7.8, -5.5, 0.4, 0.5, 3.9], "r²SCAN": [-8.2, -6.9, -4.7, 0.4, 0.5, 3.6]}, "relaxation_volume_Å3": {"HSE06": -4.9, "DD-r²SCAN": -5.8, "r²SCAN": -5.3}, "relaxation_volume_with_the_Fermi_level_at_the_conduction_band_Å3": {"HSE06": -4.9, "DD-r²SCAN": -4.5, "r²SCAN": -4.4}, "slopes_of_the_formation_energy": {"meV_per_%_of_biaxial_strain": {"(0 0 1)": {"HSE06": 116, "DD-r²SCAN": 120, "r²SCAN": 108}}, "meV_per_%_of_strain_under_uniaxial_stress": {"[1 0 0]": {"HSE06": 54, "DD-r²SCAN": 59, "r²SCAN": 53}}}}, {"charge": 0, "net_spin_μB": 1, "structure_in_HSE06": {"point_group_within_0.04_Å": "1", "in_words": "One Ti has 5 O at 1.99 to 2.17 Å, 1 F at 2.21 Å and 1 O at 2.32 Å, and lies 0.17 Å from a site of Hf, which in the perfect crystal has 7 neighbours at a mean 2.15 Å. One F has 2 Hf at 2.13 to 2.24 Å, 1 Ti at 2.21 Å and 2 O at 2.51 to 2.53 Å, and lies on a site of O, which in the perfect crystal has 3 neighbours at a mean 2.08 Å. The largest moments, in μB, are 0.89 on Ti.", "nearest_atoms_Å": ["Ti 0.65 0.81 -0.40", "F -0.66 -0.79 0.42", "O -1.10 1.74 -0.57", "O -0.16 -0.01 -2.12", "O 1.70 2.24 -1.50", "O 1.28 2.16 1.11", "Hf -2.41 -1.96 0.13", "O 2.20 -0.41 -1.29", "Hf 0.18 -1.50 2.37", "O 1.65 -0.38 1.33", "O -1.56 -2.56 1.99"]}, "Bader_charges_and_volumes_in_HSE06": "Ti +2.11 e and 8.4 Å³; F -0.81 e and 11.6 Å³", "elastic_dipole_eV": {"HSE06": [-1.9, -4.2, -2.6, -1.0, -0.3, 2.5], "DD-r²SCAN": [-1.8, -4.5, -2.2, -0.9, -0.4, 2.5], "r²SCAN": [-1.9, -4.3, -2.4, -0.9, -0.5, 2.6]}, "relaxation_volume_Å3": {"HSE06": -1.9, "DD-r²SCAN": -1.6, "r²SCAN": -1.8}, "slopes_of_the_formation_energy": {"meV_per_%_of_biaxial_strain": {"(0 0 1)": {"HSE06": 36, "DD-r²SCAN": 41, "r²SCAN": 38}}, "meV_per_%_of_strain_under_uniaxial_stress": {"[1 0 0]": {"HSE06": -1, "DD-r²SCAN": -3, "r²SCAN": -2}}}}, {"charge": -1, "net_spin_μB": 2, "structure_in_HSE06": {"point_group_within_0.04_Å": "1", "in_words": "One Ti has 6 O at 2.12 to 2.34 Å and 1 F at 2.22 Å, and lies on a site of Hf, which in the perfect crystal has 7 neighbours at a mean 2.15 Å. One F has 2 Hf at 2.11 to 2.22 Å, 1 Ti at 2.22 Å and 1 O at 2.50 Å, and lies on a site of O, which in the perfect crystal has 3 neighbours at a mean 2.08 Å. The largest moments, in μB, are 1.61 on Ti.", "nearest_atoms_Å": ["Ti 0.67 0.79 -0.39", "F -0.68 -0.77 0.41", "Hf -2.42 -1.92 0.11", "O -1.17 1.83 -0.62", "O -0.19 0.01 -2.21", "O 1.74 2.34 -1.55", "Hf 0.17 -1.45 2.35", "O 1.26 2.27 1.16", "O 2.27 -0.42 -1.38", "O 1.68 -0.37 1.36", "O -1.58 -2.52 1.97"]}, "Bader_charges_and_volumes_in_HSE06": "Ti +1.65 e and 10.2 Å³; F -0.82 e and 11.6 Å³", "elastic_dipole_eV": {"HSE06": [5.8, 0.0, 1.9, -0.6, -1.4, 1.8], "DD-r²SCAN": [7.0, 0.0, 3.8, -0.5, -1.6, 1.8], "r²SCAN": [5.1, -1.1, 2.6, -0.6, -2.1, 1.7]}, "relaxation_volume_Å3": {"HSE06": 2.7, "DD-r²SCAN": 4.2, "r²SCAN": 3.2}, "relaxation_volume_with_the_Fermi_level_at_the_conduction_band_Å3": {"HSE06": 2.6, "DD-r²SCAN": 3.0, "r²SCAN": 2.4}, "slopes_of_the_formation_energy": {"meV_per_%_of_biaxial_strain": {"(0 0 1)": {"HSE06": -45, "DD-r²SCAN": -39, "r²SCAN": -22}}, "meV_per_%_of_strain_under_uniaxial_stress": {"[1 0 0]": {"HSE06": -62, "DD-r²SCAN": -76, "r²SCAN": -64}}}}], "levels": [{"transition": "(+1/0)", "notes": ["These charges' lowest forms are different centres, on unlike sites, along unlike axes or with their parts exchanged. So this level and its shifts hold only if the defect can move from one to the other."], "above_the_valence_band_eV": {"HSE06": 3.28, "DD-r²SCAN": 3.63, "r²SCAN": 2.89}, "growth_of_its_distance_from_the_valence_band_meV_per_GPa": {"HSE06": 19, "DD-r²SCAN": 26, "r²SCAN": 22}, "growth_of_its_distance_from_the_conduction_band_meV_per_GPa": {"HSE06": -19, "DD-r²SCAN": -18, "r²SCAN": -16}}, {"transition": "(0/-1)", "above_the_valence_band_eV": {"HSE06": 4.92, "DD-r²SCAN": 5.34, "r²SCAN": 4.11}, "growth_of_its_distance_from_the_valence_band_meV_per_GPa": {"HSE06": 29, "DD-r²SCAN": 37, "r²SCAN": 31}, "growth_of_its_distance_from_the_conduction_band_meV_per_GPa": {"HSE06": -28, "DD-r²SCAN": -29, "r²SCAN": -26}}], "agreement_of_the_methods": "Each of the defect's volumes and slopes has 3 methods. Of the 14 that aren't close to zero, they agree on every sign, and their range is a median 15% of the largest size. They agree on the order of the charges' volumes.", "series_in_HSE06": {"hydrostatic_pressure": {"volume_change_%": [-1.5, 0.0, 1.5], "pressure_GPa": [3.05, 0.0, -3.16], "band_gap_eV": [5.732, 5.718, 5.723], "charge_+1": {"change_in_formation_energy_meV": [-104, 0, 85], "the_same_at_the_conduction_band_meV": [-91, 0, 89], "mean_distance_from_Ti_to_its_4_nearest_O_Å": [1.971, 1.971, 1.97], "mean_distance_from_F_to_its_1_nearest_Ti_Å": [2.128, 2.146, 2.167]}, "charge_0": {"change_in_formation_energy_meV": [-35, 0, 37], "mean_distance_from_Ti_to_its_5_nearest_O_Å": [2.082, 2.088, 2.094], "mean_distance_from_F_to_its_2_nearest_Hf_Å": [2.177, 2.184, 2.193]}, "charge_-1": {"change_in_formation_energy_meV": [64, 0, -43], "mean_distance_from_Ti_to_its_6_nearest_O_Å": [2.2, 2.214, 2.229], "mean_distance_from_F_to_its_2_nearest_Hf_Å": [2.155, 2.162, 2.17]}, "(+1/0)_between_different_centres_above_the_valence_band_eV": [3.348, 3.279, 3.231], "(0/-1)_above_the_valence_band_eV": [5.018, 4.918, 4.838]}, "biaxial_strain_on_(0 0 1)": {"strain_%": [-2.0, -1.0, 0.0, 1.0, 2.0], "stress_GPa": [-8.91, -4.41, 0.0, 4.24, 8.28], "volume_change_per_unit_strain": 1.08, "band_gap_eV": [5.882, 5.782, 5.718, 5.67, 5.63], "rise_of_the_valence_top_beyond_its_mean_slope_meV": [-37, -8, 0, -7, -28], "charge_+1": {"change_in_formation_energy_meV": [-297, -131, 0, 100, 167], "the_same_at_the_conduction_band_meV": [-134, -68, 0, 51, 79], "mean_distance_from_Ti_to_its_4_nearest_O_Å": [1.957, 1.965, 1.971, 1.975, 1.976], "mean_distance_from_F_to_its_1_nearest_Ti_Å": [2.104, 2.124, 2.146, 2.171, 2.197]}, "charge_0": {"change_in_formation_energy_meV": [-93, -42, 0, 30, 49], "mean_distance_from_Ti_to_its_5_nearest_O_Å": [2.067, 2.078, 2.088, 2.098, 2.106], "mean_distance_from_F_to_its_2_nearest_Hf_Å": [2.186, 2.186, 2.184, 2.183, 2.181]}, "charge_-1": {"change_in_formation_energy_meV": [82, 42, 0, -47, -102], "mean_distance_from_Ti_to_its_6_nearest_O_Å": [2.193, 2.204, 2.214, 2.225, 2.235], "mean_distance_from_F_to_its_2_nearest_Hf_Å": [2.159, 2.161, 2.162, 2.165, 2.166]}, "(+1/0)_between_different_centres_above_the_valence_band_eV": [3.483, 3.368, 3.279, 3.21, 3.161], "(0/-1)_above_the_valence_band_eV": [5.094, 5.002, 4.918, 4.841, 4.767]}, "uniaxial_stress_along_[1 0 0]": {"strain_%": [-1.0, 0.0, 1.0], "stress_GPa": [-2.48, 0.0, 2.59], "volume_change_per_unit_strain": 0.49, "band_gap_eV": [5.737, 5.718, 5.7], "charge_+1": {"change_in_formation_energy_meV": [-54, 0, 51], "the_same_at_the_conduction_band_meV": [-35, 0, 33], "mean_distance_from_Ti_to_its_4_nearest_O_Å": [1.972, 1.971, 1.97], "mean_distance_from_F_to_its_1_nearest_Ti_Å": [2.129, 2.146, 2.165]}, "charge_0": {"change_in_formation_energy_meV": [1, 0, -2], "mean_distance_from_Ti_to_its_5_nearest_O_Å": [2.086, 2.088, 2.091], "mean_distance_from_F_to_its_2_nearest_Hf_Å": [2.185, 2.184, 2.185]}, "charge_-1": {"change_in_formation_energy_meV": [62, 0, -62], "mean_distance_from_Ti_to_its_6_nearest_O_Å": [2.211, 2.214, 2.218], "mean_distance_from_F_to_its_2_nearest_Hf_Å": [2.162, 2.162, 2.163]}, "(+1/0)_between_different_centres_above_the_valence_band_eV": [3.334, 3.279, 3.226], "(0/-1)_above_the_valence_band_eV": [4.98, 4.918, 4.859]}}, "run_times": ["HSE06 relaxation and search for lower states of the perfect supercell, in the DFT code (144 atoms): 42 s on one H200.", "HSE06 relaxation and search for lower states, in the DFT code, 3 runs (144 atoms): 41 to 64 s each on one H100.", "HSE06 relaxations and searches for lower states under strain of the perfect supercell, in the DFT code, 2 runs (144 atoms): 76 to 92 s each on one H200.", "HSE06 relaxations and searches for lower states under strain of the perfect supercell, in the DFT code (144 atoms): 138 s on one H100.", "HSE06 relaxations and searches for lower states under strain, in the DFT code, 3 runs (144 atoms): 285 to 508 s each on one H100.", "DD-r²SCAN relaxation and search for lower states of the perfect supercell, in the DFT code (144 atoms): 56 s on one H200.", "DD-r²SCAN relaxation and search for lower states, in the DFT code, 3 runs (144 atoms): 57 to 81 s each on one H100.", "r²SCAN relaxation and search for lower states of the perfect supercell, in the DFT code (144 atoms): 178 s on 16 vCPUs (AMD EPYC).", "r²SCAN relaxation and search for lower states, in the DFT code, 3 runs (144 atoms): 209 to 344 s each on 16 vCPUs (AMD EPYC, Intel Xeon)."]}